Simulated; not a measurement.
{"material": "Pm-3m RuAl(110) on Ia-3d Gd₃Ga₅O₁₂(110)", "family": "metals on semiconductors and insulators", "design": {"substrate": "Gd3Ga5O12", "film": "RuAl", "fit": 1}, "method": "One abrupt interface between two stoichiometric slabs in vacuum, at 0 K, with the film strained to the substrate. Indices are on the axes of each space group's standard setting. Each crystal was relaxed beforehand in r²SCAN+rVV10 in VASP. The learned potential PET-MAD ranked its faces and endings, and with D3 chose the arrangement, and but for magnetic metals and some other magnets set the film's thinning and inner displacements and each slab's far face, which DFT holds as they are. r²SCAN+rVV10 in our DFT code (PAW, 480 eV, dipole correction) relaxed up to 6 Å on each side of the interface, and the same atoms of each slab alone, for up to three pairs of endings. The values are those of the pair with the highest work of separation less the cost of its two cuts, which is the potential's less what the bare slabs gain in DFT. Band edges are those of the unstrained bulk crystals in HSE06, plus any spin–orbit shift from r²SCAN in VASP, lined up by the atoms' potentials in each slab's middle, and followed to the interface along any field there.", "check_against_measurements": {"summary": "The barriers were compared with published measurements on 249 pairs, whatever face was measured and with a pair's two barriers related by its measured gap, and were 0.45 eV off for electrons and 0.53 for holes (root mean square), with the largest misses on wide gaps. Their differences between two substrates under one metal beat predicting none, though for electrons only narrowly without the gaps of over 5 eV, but those between two metals on one substrate didn't: they were 0.44 eV off against 0.38, though 70% of those measured at 0.2 eV or more had the right sign. The works were compared with those of 62 pairs, mostly from liquid drops on ceramics or glass and then raised by 28% (the median by which the solid metals' calculated surface energies exceed their liquids' measured surface tensions), and were 0.76 J/m² too high on average, most of all on nitrides, SiC and diamond, and their differences were worse than predicting none (1.04 against 0.54 J/m²). The dipole is unchecked. Where two metals' barriers were calculated to differ by 0.65 eV or more, the measured difference was typically a third of that, so a ranking of metals is the calculation's, and may not hold in real contacts. The 25 electron barriers that were calculated at 0.6 eV or less, with 1.5 eV or more for holes, were 0.5 eV too low on average. About a fifth of the library was added after this comparison: most of its magnets, ordered alloys and semimetals, every crystal of over 24 atoms, and those with Pr, Nd or a noble gas. Eleven electron barriers with those metals, seven of them Cr's, were then 0.77 eV off, or 0.43 without Cr on BN, which was 2.2 eV too low. Three more were stopped unfinished.", "properties": {"electron barrier": {"bar": "missed, with an error in a change of substrate of 0.63 eV, against a bar of 0.40 and 1.31 for predicting no change", "least_change_taken_as_resolved": "0.65 eV"}, "hole barrier": {"bar": "missed, with an error in a change of substrate of 0.80 eV, against a bar of 0.40 and 1.71 for predicting no change", "least_change_taken_as_resolved": "0.8 eV"}}, "failed": {"a barrier's change between two metals on one substrate": "an error of 0.44 eV, against a bar of 0.40 and 0.38 for predicting no change", "work of separation": "an error in a change of 1.04 J/m², against a bar of 0.45 and 0.54 for predicting no change"}}, "known_limit": "Against measurements of liquid metals on crystals with a gap, this method's works of separation did worse than predicting no change. They are those of ideal, clean faces, and can be many times the measured ones, above all on diamond, SiC and nitrides. Where our DFT code holds a lanthanide's 4f shell in the core, it uses pslibrary's PAW files with an added f projector. That projector was set by agreement with VASP, so a repeat in VASP isn't wholly independent.", "warnings": ["The 4f electrons of Gd are held in the core, as for a trivalent atom, by pslibrary's PAW files with an added f projector that was set by agreement with VASP.", "Only those faces of Gd₃Ga₅O₁₂ that have small cells were tried, so it may have one of lower energy.", "Nothing tests how far the two crystals would react in time, or whether this interface could be grown. Other faces, endings or oxygen contents can give very different values."], "caution": "Some of these results are doubtful; see the notes after them.", "substrate": {"formula": "Gd3Ga5O12", "space_group": "Ia-3d", "lattice_lengths_A": [12.321, 12.321, 12.321], "face": "(110)", "cells_in_the_ending": 1, "outer_planes_before_relaxing": "O, GdGa at 0.4 Å, O₃ at 0.9 Å, Gd₂Ga₂O₄ at 1.6 Å (the cut goes through a plane of O₄, and leaves it partly filled, with O)", "on_the_relaxed_bare_face": "each element's outermost atom lies at a depth of 0.0 Å for O, 0.7 Å for Gd and 0.7 Å for Ga", "hse06_gap_eV": 5.2, "r2scan_rvv10_gap_without_spin_orbit_coupling_eV": 4.09, "spin_orbit_coupling_included": true, "bare_ionisation_energy_eV": 6.67, "bare_electron_affinity_eV": 1.47}, "film": {"formula": "RuAl", "space_group": "Pm-3m", "lattice_lengths_A": [2.979, 2.979, 2.979], "face": "(110)", "cells_in_the_ending": 1, "outer_planes_before_relaxing": "RuAl, RuAl at 2.1 Å", "on_the_relaxed_bare_face": "each element's outermost atom lies at a depth of 0.0 Å for Ru and 0.0 Å for Al", "note": "The lattice lengths are the unstrained crystal's, and the bare levels the strained film's.", "bare_work_function_eV": 4.78}, "fit": "8 cells of RuAl(110) on 1 of Gd₃Ga₅O₁₂(110), with [1-1-1] along [1-1-1], in 107.3 Å² and 296 atoms; the film is strained by +3.4% and +3.4% in the plane and −2.3% along its normal", "values": {"electron_barrier_eV": 1.38, "hole_barrier_eV": 3.82, "work_of_separation_J_per_m2": 2.06, "shortest_distance_across_A": 1.8, "interface_dipole_eV": 1.92}, "standard_errors": {}, "definitions": {"electron_barrier_eV": "The substrate's conduction edge less the Fermi level.", "hole_barrier_eV": "The Fermi level less the substrate's valence edge.", "work_of_separation_J_per_m2": "The energy to part the interface into two relaxed slabs, with the film still strained.", "shortest_distance_across_A": "The shortest distance between an atom of the substrate and one of the film.", "interface_dipole_eV": "How far joining raises the film's levels against the substrate's, from where a common vacuum level puts them."}, "search": ["the learned potential PET-MAD, with D3's dispersion, relaxed 32 placings, and has a work of separation of 2.15 J/m² for this one", "Gd₃Ga₅O₁₂ ends, before relaxing and in one cell of its face, in O, GdGa at 0.4 Å, O₃ at 0.9 Å, Gd₂Ga₂O₄ at 1.6 Å (the cut goes through a plane of O₄, and leaves it partly filled, with O)", "RuAl ends, before relaxing and in one cell of its face, in RuAl, RuAl at 2.1 Å", "the potential has no spin, and was given Y in place of Gd"], "other_endings": [], "bonding": "shortest distance across 1.80 Å (Al–O, the film's atom first); contacts within 1.17 times their covalent radii and 0.7 Å of both atoms' shortest: Al–O 4.7 per nm² at 1.80–1.95 Å, Ru–O 3.7 per nm² at 2.02–2.37 Å, Ru–Ga 4.7 per nm² at 2.32–3.05 Å, Ru–Gd 2.8 per nm² at 2.58–3.21 Å, Al–Ga 1.9 per nm² at 2.68–2.72 Å, Al–Gd 0.9 per nm² at 3.13 Å", "structure": {"cell_A": [[10.67, 0.0, 0.0], [-3.557, 10.06, 0.0], [0.0, 0.0, 48.0]], "symbols": "O Gd Ga O O O Gd Gd Ga Ga O O O O O O O O Ga Ga Ga Ga O O O O O O O O Gd Gd Ga Ga O O O O Gd Gd Ga Ga O O O O Gd Gd Ga Ga O O O O O O O O Ga Ga Ga Ga O O O O O O O O Gd Gd Ga Ga O O O O Gd Gd Ga Ga O O O O Gd Gd Ga Ga O O O O O O O O Ga Ga Ga Ga O O O O O O O O Gd Gd Ga Ga O O O O Gd Gd Ga Ga O O O O Gd Gd Ga Ga O O O O O O O O Ga Ga Ga Ga O O O O O O O O Gd Gd Ga Ga O O O O Gd Gd Ga Ga O O O O Gd Gd Ga Ga O O O O O O O O Ga Ga Ga Ga O O O O O O O O Gd Gd Ga Ga O O O Gd Ga O Ru Al Ru Al Ru Al Ru Al Ru Al Ru Al Ru Al Ru Al Ru Al Ru Al Ru Al Ru Al Ru Al Ru Al Ru Al Ru Al Ru Al Ru Al Ru Al Ru Al Ru Al Ru Al Ru Al Ru Al Ru Al Ru Al Ru Al Ru Al Ru Al Ru Al Ru Al Ru Al Ru Al Ru Al Ru Al Ru Al Ru Al Ru Al Ru Al Ru Al Ru Al Ru Al Ru Al Ru Al Ru Al Ru Al Ru Al Ru Al", "substrate_atoms": 200, "positions_from_the_learned_potential_A": [[2.56, 2.53, 7.13], [6.32, 5.04, 7.83], [4.1, 2.23, 7.84], [5.38, 1.04, 7.94], [2.32, 5.17, 8.2], [-0.43, 5.06, 8.13], [0.99, 3.29, 8.42], [0.98, 6.77, 8.67], [4.29, 8.15, 8.81], [8.16, 1.79, 8.75], [9.82, 1.32, 8.4], [2.63, 8.53, 8.48], [7.59, 6.22, 8.89], [4.85, 3.75, 8.76], [4.89, 6.44, 8.8], [7.63, 3.52, 8.75], [0.24, 8.87, 9.37], [1.49, 1.21, 9.49], [-0.01, 0.18, 9.76], [-1.66, 5.09, 9.57], [3.52, 5.0, 9.62], [1.76, 10.02, 9.5], [7.11, 1.03, 10.0], [5.54, 8.97, 9.8], [2.28, 3.66, 10.39], [-0.49, 6.43, 10.45], [-0.56, 3.7, 10.46], [2.34, 6.36, 10.52], [-2.67, 8.69, 10.66], [4.42, 1.46, 10.66], [6.35, 6.92, 10.7], [6.22, 3.09, 10.74], [2.61, 1.88, 10.74], [-0.85, 8.24, 10.67], [4.83, 4.97, 11.12], [7.64, 5.02, 11.18], [2.27, 9.33, 11.41], [10.12, 0.77, 11.49], [0.89, 5.03, 11.81], [7.97, 0.0, 11.9], [2.67, 7.58, 11.84], [9.74, 2.55, 11.83], [4.48, 7.76, 12.18], [7.96, 2.33, 12.23], [-0.49, 8.73, 12.44], [2.25, 1.33, 12.47], [4.44, 0.62, 12.86], [-2.65, 9.42, 12.91], [8.01, 5.63, 12.87], [4.44, 4.42, 12.86], [5.45, 2.86, 12.9], [7.01, 7.2, 12.89], [0.12, 3.26, 13.16], [1.66, 6.8, 13.16], [-0.87, 5.91, 13.25], [2.65, 4.15, 13.25], [5.8, 9.47, 13.74], [6.64, 0.59, 13.74], [7.11, 2.51, 13.98], [1.78, 2.51, 13.98], [5.34, 7.54, 13.98], [0.0, 7.54, 13.98], [4.87, 5.62, 14.21], [7.58, 4.44, 14.21], [0.87, 9.18, 14.7], [0.91, 0.88, 14.7], [3.43, 1.77, 14.8], [-1.66, 8.29, 14.8], [8.77, 2.18, 15.03], [3.68, 7.88, 15.03], [-0.89, 4.4, 15.07], [2.67, 5.66, 15.07], [2.67, 9.43, 15.07], [9.78, 0.63, 15.07], [0.47, 6.38, 15.52], [1.31, 3.68, 15.52], [6.21, 7.36, 15.76], [6.24, 2.7, 15.76], [2.67, 0.0, 16.15], [6.22, 5.03, 16.15], [-2.67, 7.54, 16.15], [4.45, 2.51, 16.15], [8.42, 5.79, 16.55], [4.03, 4.27, 16.55], [9.42, 0.05, 16.78], [3.03, 10.01, 16.78], [4.45, 8.17, 17.24], [8.0, 1.89, 17.24], [0.89, 3.14, 17.24], [0.89, 6.92, 17.24], [2.69, 6.48, 17.28], [-0.91, 3.58, 17.28], [4.08, 1.31, 17.51], [-2.3, 8.75, 17.51], [1.25, 1.37, 17.61], [0.52, 8.69, 17.61], [7.24, 3.95, 18.1], [5.21, 6.11, 18.1], [3.56, 5.03, 18.33], [5.34, 0.0, 18.33], [0.0, 0.0, 18.33], [-1.78, 5.03, 18.33], [-0.12, 6.11, 18.57], [1.9, 3.95, 18.57], [5.86, 8.69, 19.06], [6.59, 1.37, 19.06], [3.03, 8.75, 19.15], [9.42, 1.31, 19.15], [4.43, 3.58, 19.39], [8.02, 6.48, 19.39], [2.67, 1.89, 19.42], [-0.89, 8.17, 19.42], [6.22, 6.92, 19.42], [6.22, 3.14, 19.42], [-2.3, 10.01, 19.88], [4.08, 0.05, 19.88], [-1.31, 4.27, 20.11], [3.09, 5.79, 20.11], [8.0, 0.0, 20.51], [0.89, 5.03, 20.51], [-0.89, 2.51, 20.51], [2.67, 7.54, 20.51], [0.91, 2.7, 20.91], [0.87, 7.36, 20.91], [6.64, 3.68, 21.14], [5.8, 6.38, 21.14], [8.0, 5.66, 21.6], [4.45, 4.4, 21.6], [4.45, 0.63, 21.6], [-2.67, 9.43, 21.6], [-1.66, 7.88, 21.63], [3.43, 2.18, 21.63], [3.68, 8.29, 21.87], [8.77, 1.77, 21.87], [6.24, 0.88, 21.96], [6.21, 9.18, 21.96], [2.25, 4.44, 22.45], [-0.47, 5.62, 22.45], [0.0, 7.54, 22.69], [5.34, 7.54, 22.69], [1.78, 2.51, 22.69], [7.11, 2.51, 22.69], [1.31, 0.59, 22.92], [0.47, 9.47, 22.92], [7.98, 4.15, 23.42], [4.46, 5.91, 23.42], [6.99, 6.8, 23.51], [5.46, 3.26, 23.51], [1.66, 7.22, 23.77], [0.13, 2.83, 23.79], [2.68, 9.42, 23.72], [9.78, 0.63, 23.77], [-0.86, 4.39, 23.77], [2.66, 5.67, 23.81], [7.61, 1.36, 24.18], [4.8, 8.68, 24.24], [2.64, 2.34, 24.47], [-0.87, 7.77, 24.46], [6.27, 5.0, 24.8], [2.61, 0.02, 24.82], [4.42, 2.49, 24.79], [-2.66, 7.53, 24.85], [4.82, 0.72, 25.07], [-3.08, 9.28, 25.24], [2.31, 5.22, 25.63], [-0.47, 5.04, 25.44], [0.98, 3.15, 26.04], [0.73, 6.98, 25.95], [4.39, 8.02, 25.91], [8.05, 1.99, 25.85], [9.76, 1.34, 25.99], [2.61, 8.52, 26.15], [7.67, 6.27, 26.16], [4.89, 3.68, 26.11], [4.81, 6.28, 26.33], [7.62, 3.71, 26.34], [0.08, 9.04, 26.81], [1.69, 1.06, 26.85], [-3.43, 9.99, 27.05], [-1.63, 5.1, 27.06], [3.64, 4.84, 26.99], [5.18, 0.09, 26.8], [6.87, 1.05, 26.93], [5.51, 8.74, 27.19], [2.55, 3.48, 27.68], [-0.55, 6.59, 27.71], [-0.52, 3.65, 27.58], [2.45, 5.99, 29.48], [-2.72, 8.48, 28.08], [4.61, 1.43, 28.0], [6.47, 6.79, 27.98], [6.09, 3.14, 28.0], [2.77, 1.66, 28.36], [-0.88, 8.39, 28.37], [4.86, 5.05, 28.65], [7.9, 5.13, 28.82], [10.1, 0.72, 28.73], [4.4, 10.06, 28.49], [-0.93, 2.64, 28.97], [7.81, 2.24, 29.08], [0.9, 1.44, 40.87], [8.9, 1.44, 40.85], [-0.88, 2.7, 38.83], [0.01, 0.18, 38.86], [0.9, 1.44, 36.81], [8.9, 1.44, 36.8], [-0.85, 2.74, 34.71], [0.01, 0.19, 34.78], [0.9, 1.41, 32.68], [8.83, 1.36, 32.91], [-0.77, 2.88, 31.25], [0.01, 0.27, 30.48], [6.23, 1.44, 40.87], [3.56, 1.44, 40.85], [4.45, 2.7, 38.83], [5.34, 0.18, 38.86], [6.23, 1.44, 36.81], [3.56, 1.44, 36.8], [4.45, 2.71, 34.74], [5.32, 0.18, 34.79], [6.19, 1.43, 32.74], [3.53, 1.42, 32.69], [4.46, 2.54, 30.64], [5.28, 0.08, 30.73], [6.23, 8.99, 40.87], [3.56, 8.99, 40.85], [8.01, 0.18, 38.83], [5.34, 7.73, 38.86], [6.23, 8.98, 36.81], [3.56, 8.98, 36.8], [7.98, 0.14, 34.81], [5.33, 7.69, 34.73], [6.27, 8.99, 32.71], [3.47, 8.82, 32.85], [4.35, 10.06, 31.05], [5.35, 7.7, 30.8], [-0.88, 6.47, 40.87], [7.12, 6.47, 40.85], [-2.66, 7.73, 38.83], [-1.77, 5.21, 38.86], [-0.88, 6.47, 36.81], [7.12, 6.47, 36.8], [-2.68, 7.72, 34.74], [-1.77, 5.23, 34.75], [-0.96, 6.51, 32.65], [7.1, 6.48, 32.61], [-2.72, 7.88, 30.54], [-1.8, 5.32, 30.43], [0.9, 8.99, 40.87], [-1.77, 8.99, 40.85], [2.67, 0.18, 38.83], [0.01, 7.73, 38.86], [0.9, 8.98, 36.81], [-1.77, 8.98, 36.8], [2.66, 0.18, 34.75], [-0.04, 7.72, 34.76], [0.86, 8.98, 32.75], [-1.79, 9.0, 32.65], [2.68, 0.19, 30.5], [-0.01, 7.79, 30.76], [4.45, 6.47, 40.87], [1.78, 6.47, 40.85], [2.67, 7.73, 38.83], [3.56, 5.21, 38.86], [4.45, 6.47, 36.81], [1.78, 6.47, 36.8], [2.66, 7.68, 34.8], [3.58, 5.2, 34.75], [4.43, 6.37, 32.63], [1.77, 6.49, 32.69], [2.61, 7.68, 30.59], [3.78, 5.07, 30.27], [8.01, 3.96, 40.87], [5.34, 3.96, 40.85], [6.23, 5.21, 38.83], [7.12, 2.7, 38.86], [8.01, 3.95, 36.81], [5.34, 3.95, 36.8], [6.23, 5.21, 34.72], [7.13, 2.72, 34.75], [8.02, 4.01, 32.62], [5.38, 3.94, 32.62], [6.28, 5.16, 30.53], [7.15, 2.6, 30.76], [2.68, 3.96, 40.87], [0.01, 3.96, 40.85], [0.9, 5.21, 38.83], [1.78, 2.7, 38.86], [2.67, 3.95, 36.81], [0.01, 3.95, 36.8], [0.94, 5.27, 34.82], [1.82, 2.72, 34.73], [2.77, 3.99, 32.6], [0.23, 4.22, 32.85], [0.89, 5.32, 30.57], [1.81, 2.69, 30.72]], "relaxed_positions_A": [[2.56, 2.53, 7.13], [6.32, 5.04, 7.83], [4.1, 2.23, 7.84], [5.38, 1.04, 7.94], [2.32, 5.17, 8.2], [-0.43, 5.06, 8.13], [0.99, 3.29, 8.42], [0.98, 6.77, 8.67], [4.29, 8.15, 8.81], [8.16, 1.79, 8.75], [9.82, 1.32, 8.4], [2.63, 8.53, 8.48], [7.59, 6.22, 8.89], [4.85, 3.75, 8.76], [4.89, 6.44, 8.8], [7.63, 3.52, 8.75], [0.24, 8.87, 9.37], [1.49, 1.21, 9.49], [-0.01, 0.18, 9.76], [-1.66, 5.09, 9.57], [3.52, 5.0, 9.62], [1.76, 10.02, 9.5], [7.11, 1.03, 10.0], [5.54, 8.97, 9.8], [2.28, 3.66, 10.39], [-0.49, 6.43, 10.45], [-0.56, 3.7, 10.46], [2.34, 6.36, 10.52], [-2.67, 8.69, 10.66], [4.42, 1.46, 10.66], [6.35, 6.92, 10.7], [6.22, 3.09, 10.74], [2.61, 1.88, 10.74], [-0.85, 8.24, 10.67], [4.83, 4.97, 11.12], [7.64, 5.02, 11.18], [2.27, 9.33, 11.41], [10.12, 0.77, 11.49], [0.89, 5.03, 11.81], [7.97, 0.0, 11.9], [2.67, 7.58, 11.84], [9.74, 2.55, 11.83], [4.48, 7.76, 12.18], [7.96, 2.33, 12.23], [-0.49, 8.73, 12.44], [2.25, 1.33, 12.47], [4.44, 0.62, 12.86], [-2.65, 9.42, 12.91], [8.01, 5.63, 12.87], [4.44, 4.42, 12.86], [5.45, 2.86, 12.9], [7.01, 7.2, 12.89], [0.12, 3.26, 13.16], [1.66, 6.8, 13.16], [-0.87, 5.91, 13.25], [2.65, 4.15, 13.25], [5.8, 9.47, 13.74], [6.64, 0.59, 13.74], [7.11, 2.51, 13.98], [1.78, 2.51, 13.98], [5.34, 7.54, 13.98], [0.0, 7.54, 13.98], [4.87, 5.62, 14.21], [7.58, 4.44, 14.21], [0.87, 9.18, 14.7], [0.91, 0.88, 14.7], [3.43, 1.77, 14.8], [-1.66, 8.29, 14.8], [8.77, 2.18, 15.03], [3.68, 7.88, 15.03], [-0.89, 4.4, 15.07], [2.67, 5.66, 15.07], [2.67, 9.43, 15.07], [9.78, 0.63, 15.07], [0.47, 6.38, 15.52], [1.31, 3.68, 15.52], [6.21, 7.36, 15.76], [6.24, 2.7, 15.76], [2.67, 0.0, 16.15], [6.22, 5.03, 16.15], [-2.67, 7.54, 16.15], [4.45, 2.51, 16.15], [8.42, 5.79, 16.55], [4.03, 4.27, 16.55], [9.42, 0.05, 16.78], [3.03, 10.01, 16.78], [4.45, 8.17, 17.24], [8.0, 1.89, 17.24], [0.89, 3.14, 17.24], [0.89, 6.92, 17.24], [2.69, 6.48, 17.28], [-0.91, 3.58, 17.28], [4.08, 1.31, 17.51], [-2.3, 8.75, 17.51], [1.25, 1.37, 17.61], [0.52, 8.69, 17.61], [7.24, 3.95, 18.1], [5.21, 6.11, 18.1], [3.56, 5.03, 18.33], [5.34, 0.0, 18.33], [0.0, 0.0, 18.33], [-1.78, 5.03, 18.33], [-0.12, 6.11, 18.57], [1.9, 3.95, 18.57], [5.86, 8.69, 19.06], [6.59, 1.37, 19.06], [3.03, 8.75, 19.15], [9.42, 1.31, 19.15], [4.43, 3.58, 19.39], [8.02, 6.48, 19.39], [2.67, 1.89, 19.42], [-0.89, 8.17, 19.42], [6.22, 6.92, 19.42], [6.22, 3.14, 19.42], [-2.3, 10.01, 19.88], [4.08, 0.05, 19.88], [-1.31, 4.27, 20.11], [3.09, 5.79, 20.11], [8.0, 0.0, 20.51], [0.89, 5.03, 20.51], [-0.89, 2.51, 20.51], [2.67, 7.54, 20.51], [0.91, 2.7, 20.91], [0.87, 7.36, 20.91], [6.64, 3.68, 21.14], [5.8, 6.38, 21.14], [8.0, 5.66, 21.6], [4.45, 4.4, 21.6], [4.45, 0.63, 21.6], [-2.67, 9.43, 21.6], [-1.66, 7.88, 21.63], [3.43, 2.18, 21.63], [3.68, 8.29, 21.87], [8.77, 1.77, 21.87], [6.24, 0.88, 21.96], [6.21, 9.18, 21.96], [2.25, 4.44, 22.45], [-0.47, 5.62, 22.45], [0.0, 7.54, 22.69], [5.34, 7.54, 22.69], [1.78, 2.51, 22.69], [7.11, 2.51, 22.69], [1.31, 0.59, 22.92], [0.47, 9.47, 22.92], [7.98, 4.15, 23.42], [4.46, 5.91, 23.42], [6.99, 6.8, 23.51], [5.46, 3.26, 23.51], [1.66, 7.21, 23.75], [0.13, 2.84, 23.78], [2.67, 9.41, 23.75], [9.78, 0.63, 23.8], [-0.87, 4.39, 23.78], [2.66, 5.66, 23.83], [7.6, 1.38, 24.2], [4.83, 8.66, 24.26], [2.64, 2.35, 24.45], [-0.88, 7.76, 24.46], [6.26, 5.01, 24.83], [2.61, 0.03, 24.86], [4.43, 2.51, 24.8], [-2.67, 7.54, 24.86], [4.83, 0.74, 25.09], [-3.09, 9.28, 25.26], [2.32, 5.22, 25.64], [-0.49, 5.04, 25.44], [0.97, 3.16, 26.07], [0.72, 6.98, 25.98], [4.4, 8.05, 25.94], [8.03, 2.0, 25.89], [9.76, 1.36, 26.03], [2.62, 8.55, 26.14], [7.67, 6.29, 26.19], [4.87, 3.69, 26.13], [4.8, 6.3, 26.38], [7.62, 3.73, 26.36], [0.09, 9.05, 26.83], [1.68, 1.06, 26.86], [-3.44, 10.01, 27.08], [-1.65, 5.11, 27.09], [3.64, 4.83, 27.03], [5.19, 0.11, 26.82], [6.86, 1.07, 26.98], [5.52, 8.8, 27.21], [2.55, 3.47, 27.71], [-0.61, 6.62, 27.73], [-0.53, 3.69, 27.61], [2.43, 5.9, 29.73], [-2.74, 8.51, 28.1], [4.59, 1.44, 28.0], [6.45, 6.81, 28.04], [6.08, 3.15, 28.07], [2.76, 1.63, 28.41], [-0.9, 8.44, 28.42], [4.82, 5.06, 28.72], [7.85, 5.09, 28.87], [10.17, 0.79, 28.8], [4.46, 10.16, 28.59], [-0.87, 2.73, 29.06], [7.87, 2.3, 29.13], [0.91, 1.39, 41.0], [8.91, 1.39, 40.98], [-0.87, 2.65, 38.96], [0.01, 0.13, 39.0], [0.9, 1.39, 36.94], [8.91, 1.39, 36.93], [-0.86, 2.68, 34.84], [0.02, 0.14, 34.87], [0.85, 1.4, 32.73], [8.83, 1.3, 32.95], [-0.7, 2.97, 31.36], [0.09, 0.28, 30.52], [6.24, 1.39, 41.0], [3.57, 1.39, 40.98], [4.46, 2.65, 38.96], [5.35, 0.13, 39.0], [6.24, 1.39, 36.94], [3.57, 1.39, 36.93], [4.47, 2.65, 34.85], [5.34, 0.13, 34.89], [6.23, 1.34, 32.82], [3.55, 1.34, 32.8], [4.52, 2.48, 30.75], [5.21, 0.03, 30.8], [6.24, 8.94, 41.0], [3.57, 8.94, 40.98], [8.02, 0.13, 38.96], [5.35, 7.68, 39.0], [6.24, 8.93, 36.94], [3.57, 8.93, 36.93], [8.01, 0.1, 34.93], [5.36, 7.65, 34.82], [6.28, 8.98, 32.76], [3.48, 8.76, 33.06], [4.2, 9.79, 31.13], [5.44, 7.57, 30.9], [-0.87, 6.42, 41.0], [7.13, 6.42, 40.98], [-2.65, 7.68, 38.96], [-1.76, 5.16, 39.0], [-0.87, 6.42, 36.94], [7.13, 6.42, 36.93], [-2.67, 7.68, 34.85], [-1.78, 5.17, 34.85], [-0.93, 6.45, 32.78], [7.12, 6.42, 32.73], [-2.7, 7.86, 30.67], [-1.85, 5.4, 30.48], [0.91, 8.94, 41.0], [-1.76, 8.94, 40.98], [2.68, 0.13, 38.96], [0.01, 7.68, 39.0], [0.9, 8.93, 36.94], [-1.76, 8.93, 36.93], [2.68, 0.13, 34.87], [-0.03, 7.67, 34.88], [0.88, 8.9, 32.86], [-1.76, 8.98, 32.77], [2.69, 0.12, 30.56], [-0.05, 7.74, 30.86], [4.46, 6.42, 41.0], [1.79, 6.42, 40.98], [2.68, 7.68, 38.96], [3.57, 5.16, 39.0], [4.46, 6.42, 36.94], [1.79, 6.42, 36.93], [2.67, 7.61, 34.96], [3.61, 5.13, 34.87], [4.42, 6.32, 32.73], [1.78, 6.42, 32.86], [2.6, 7.63, 30.75], [3.79, 4.92, 30.37], [8.02, 3.91, 41.0], [5.35, 3.91, 40.98], [6.24, 5.16, 38.96], [7.13, 2.65, 39.0], [8.02, 3.9, 36.94], [5.35, 3.91, 36.93], [6.24, 5.16, 34.83], [7.14, 2.67, 34.85], [8.06, 3.93, 32.66], [5.4, 3.88, 32.73], [6.28, 5.11, 30.58], [7.19, 2.47, 30.82], [2.68, 3.91, 41.0], [0.01, 3.91, 40.98], [0.9, 5.16, 38.96], [1.79, 2.65, 39.0], [2.68, 3.9, 36.94], [0.01, 3.91, 36.93], [0.95, 5.22, 34.98], [1.82, 2.63, 34.84], [2.78, 3.92, 32.74], [0.27, 4.17, 33.05], [0.82, 5.21, 30.76], [1.93, 2.6, 30.81]], "largest_force_eV_per_A": 0.048}, "notes_on_the_results": {"warnings": ["Gd₃Ga₅O₁₂'s bare levels, and so the dipole, are those of its partly filled plane, and may be far from a real surface's. So may the line-up, where the crystals hardly bond.", "The joined cell has rearranged, moving an atom of O in Gd₃Ga₅O₁₂ by 1.9 Å, and another search could end elsewhere.", "The crystals have begun to react or mix, and the values include that. These atoms have lost at least half of their shortest bonds to their own crystal, and are bonded to the other: 1 O of Gd₃Ga₅O₁₂ (from Ga to Al)."]}, "run_times": ["structure search with the learned potential PET-MAD and D3 (296 atoms): 953 s on 16 vCPUs (AMD EPYC).", "r²SCAN+rVV10 potentials and edges of a bulk crystal in our DFT code (80 atoms): 51 s on 16 vCPUs (Intel Xeon).", "HSE06 band edges of a bulk crystal in our DFT code (80 atoms): 494 s on 60 vCPUs (AMD EPYC).", "r²SCAN+rVV10 relaxation of a slab in our DFT code, 4 runs (200 to 296 atoms): 4,758 to 16,115 s each on 16 vCPUs (Intel Xeon).", "r²SCAN+rVV10 single point of a slab in our DFT code, 2 runs (200 to 296 atoms): 575 to 8,261 s each on 60 vCPUs (AMD EPYC, Intel Xeon).", "r²SCAN+rVV10 relaxation of a slab in our DFT code (96 atoms): 124 s on 16 vCPUs (Intel Xeon).", "r²SCAN+rVV10 single point of a slab in our DFT code (96 atoms): 134 s on 16 vCPUs (Intel Xeon)."]}